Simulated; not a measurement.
{"material": "amorphous Si₄₉Ta₃₃Sc₁₈ oxide", "family": "silicate, aluminate and oxynitride glasses", "design": {"Al": 0, "Mg": 0, "Sr": 0, "La": 0, "Y": 0, "Sc": 18, "Ta": 33, "Ti": 0, "nitrogen": 0}, "nominal_atomic_percent": {"Si": 15.94, "Ta": 10.73, "Sc": 5.85, "O": 67.48}, "method": "One small cell of this glass, which a learned potential quenched from the melt. r²SCAN in the DFT code relaxed the atoms without spin, in a cell whose volume the potential had set, and HSE06 was run on the result. A gap lies between a cell's highest filled and lowest empty levels at Γ, so tail and defect states count. The formation energy is from the elements' crystals and O₂ and N₂ molecules, with no correction. The quench is many orders of magnitude faster than any real melt's, and the glass has no hydrogen or pores, so a deposited film may be denser or lighter. This composition may crystallise or unmix when it is really melted.", "check_against_measurements": "None of these values has been checked against measurements.", "atoms_in_the_cell": {"O": 56, "Sc": 5, "Si": 13, "Ta": 9}, "shows_crystalline_order": false, "formation_energy_ev_per_atom": -3.035, "r2scan_gap_ev": 4.093, "hse06_gap_ev": 5.264, "relaxation": {"converged": true, "steps": 10, "energy_change_ev": -0.237, "largest_force_left_ev_per_angstrom": 0.058}, "structure_from_the_learned_potential": {"cubic_cell_side_angstrom": 10.739, "positions_angstrom": {"O": [[0.596, 1.857, 8.45], [5.489, 2.844, 2.629], [10.556, 9.207, 4.156], [4.005, 8.164, 5.325], [7.263, 1.81, 4.655], [6.485, 0.95, 7.025], [7.485, 4.175, 9.958], [9.196, 5.216, 4.206], [2.551, 2.797, 10.03], [1.213, 0.46, 2.833], [8.694, 6.723, 0.209], [9.9, 3.4, 9.99], [6.716, 8.919, 0.491], [1.157, 4.308, 3.822], [8.574, 4.005, 1.68], [5.563, 6.001, 0.258], [6.946, 5.149, 7.222], [0.379, 1.028, 5.516], [8.151, 1.857, 0.524], [5.632, 10.257, 9.067], [3.551, 7.274, 1.545], [8.875, 0.26, 2.669], [0.77, 3.907, 6.367], [2.193, 9.916, 0.74], [0.187, 0.604, 0.167], [5.002, 2.183, 0.084], [7.425, 8.997, 7.358], [0.966, 6.601, 5.194], [9.749, 2.471, 3.578], [3.199, 9.477, 3.137], [10.616, 8.629, 0.755], [10.076, 8.772, 7.162], [3.39, 6.035, 3.975], [3.495, 3.706, 4.839], [6.345, 0.662, 1.843], [3.749, 7.787, 7.963], [3.803, 4.718, 1.624], [4.268, 10.227, 6.869], [2.838, 5.463, 7.173], [0.893, 9.544, 9.172], [8.542, 9.933, 9.755], [0.562, 3.281, 1.358], [8.735, 7.801, 2.467], [3.63, 1.046, 1.992], [8.813, 2.119, 6.804], [10.661, 6.209, 2.126], [8.498, 7.618, 5.415], [8.585, 10.473, 5.645], [6.608, 7.134, 9.027], [1.203, 7.129, 8.34], [6.072, 5.106, 4.12], [4.281, 1.662, 8.343], [3.104, 6.07, 9.921], [4.775, 4.126, 9.056], [1.893, 9.132, 6.747], [5.824, 7.688, 3.019]], "Sc": [[7.984, 10.582, 0.887], [7.564, 5.711, 5.342], [10.1, 7.223, 4.077], [6.989, 7.186, 1.363], [7.758, 2.12, 2.795]], "Si": [[8.672, 8.948, 6.362], [2.569, 10.59, 2.171], [4.125, 2.711, 9.569], [3.498, 8.822, 6.7], [5.084, 1.614, 1.592], [9.757, 7.297, 1.259], [5.165, 0.427, 7.803], [0.745, 9.795, 0.006], [2.74, 6.553, 8.388], [3.955, 6.009, 0.605], [7.719, 1.148, 6.02], [8.537, 3.373, 0.147], [0.793, 8.633, 7.839]], "Ta": [[0.719, 2.375, 10.431], [4.052, 7.797, 3.399], [10.383, 0.257, 3.853], [7.021, 8.989, 9.257], [10.311, 4.164, 2.867], [10.704, 2.298, 6.796], [6.327, 5.249, 8.99], [2.037, 5.115, 5.388], [4.512, 4.366, 3.438]]}}, "structure_relaxed_by_dft": {"cubic_cell_side_angstrom": 10.739, "positions_angstrom": {"O": [[0.655, 1.849, 8.426], [5.505, 2.853, 2.587], [10.591, 9.209, 4.146], [3.984, 8.186, 5.346], [7.306, 1.806, 4.648], [6.499, 0.941, 7.02], [7.501, 4.132, 9.916], [9.147, 5.251, 4.178], [2.581, 2.837, 10.013], [1.245, 0.448, 2.807], [8.636, 6.801, 0.2], [9.895, 3.334, 9.943], [6.634, 8.9, 0.508], [1.139, 4.385, 3.778], [8.616, 4.002, 1.62], [5.56, 5.941, 0.345], [6.974, 5.154, 7.217], [0.417, 0.979, 5.532], [8.13, 1.817, 0.534], [5.634, 10.295, 9.082], [3.571, 7.252, 1.609], [8.934, 0.272, 2.681], [0.761, 3.885, 6.316], [2.198, 9.871, 0.729], [0.232, 0.641, 0.176], [5.041, 2.203, 0.047], [7.45, 8.917, 7.418], [0.957, 6.584, 5.178], [9.784, 2.517, 3.56], [3.291, 9.509, 3.113], [10.572, 8.681, 0.733], [10.078, 8.756, 7.163], [3.435, 6.011, 4.05], [3.463, 3.642, 4.79], [6.313, 0.626, 1.865], [3.749, 7.813, 7.994], [3.709, 4.705, 1.669], [4.272, 10.238, 6.876], [2.796, 5.523, 7.176], [0.861, 9.596, 9.161], [8.453, 9.938, 9.809], [0.578, 3.285, 1.323], [8.708, 7.886, 2.455], [3.612, 1.073, 1.894], [8.85, 2.111, 6.776], [10.601, 6.261, 2.104], [8.492, 7.619, 5.406], [8.575, 10.447, 5.674], [6.542, 7.097, 9.081], [1.205, 7.169, 8.403], [6.069, 5.034, 4.152], [4.288, 1.689, 8.318], [3.123, 6.086, 9.949], [4.787, 4.146, 9.013], [1.893, 9.144, 6.769], [5.83, 7.635, 3.113]], "Sc": [[7.93, 10.517, 0.952], [7.543, 5.705, 5.314], [10.053, 7.207, 4.041], [6.952, 7.182, 1.376], [7.791, 2.114, 2.786]], "Si": [[8.665, 8.928, 6.384], [2.611, 10.573, 2.138], [4.146, 2.735, 9.545], [3.491, 8.836, 6.723], [5.094, 1.63, 1.562], [9.705, 7.357, 1.249], [5.174, 0.446, 7.8], [0.745, 9.809, 0.001], [2.737, 6.583, 8.428], [3.95, 5.986, 0.656], [7.74, 1.137, 6.015], [8.541, 3.317, 0.127], [0.791, 8.65, 7.849]], "Ta": [[0.749, 2.39, 10.416], [4.059, 7.785, 3.433], [10.442, 0.237, 3.846], [6.968, 8.982, 9.292], [10.327, 4.177, 2.832], [10.733, 2.27, 6.78], [6.36, 5.235, 8.975], [2.04, 5.13, 5.392], [4.493, 4.331, 3.443]]}}, "run_times": ["a learned potential's quench at 7 K/ps in LAMMPS, 4 melts to a run, 4 runs (396 to 400 atoms): 2,416 to 2,494 s each on 4 vCPUs (Intel Xeon).", "a learned potential's quench of 6 small cells in LAMMPS (83 atoms): 273 s on 4 vCPUs (AMD EPYC).", "r²SCAN relaxation, 6 runs (77 to 83 atoms): 33 to 116 s each on 16 vCPUs (AMD EPYC, Intel Xeon).", "r²SCAN single point, 6 runs (77 to 83 atoms): 7 to 15 s each on 16 vCPUs (AMD EPYC).", "HSE06 single point, 6 runs (77 to 83 atoms): 14 to 21 s each on 16 vCPUs (AMD EPYC)."]}